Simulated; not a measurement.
{"material": "P4₂/mnm Ti₂N(110) on F-43m ZnTe(110)", "family": "metals on semiconductors and insulators", "design": {"substrate": "ZnTe", "film": "Ti2N", "fit": 1}, "method": "One abrupt interface between two stoichiometric slabs in vacuum, at 0 K, with the film strained to the substrate. Each crystal was relaxed beforehand in r²SCAN+rVV10 in VASP. The learned potential PET-MAD ranked its faces and endings, and with D3 chose the arrangement, and but for a ferromagnet set the film's thinning and inner displacements and each slab's far face, which DFT holds as they are. r²SCAN+rVV10 in our DFT code (PAW, 480 eV, dipole correction) relaxed up to 6 Å on each side of the interface, and the same atoms of each slab alone, for up to three pairs of endings. The values are those of the pair with the highest work of separation less what its two cuts cost in the potential. Band edges are those of the unstrained bulk crystals in HSE06, plus any spin–orbit shift from r²SCAN in VASP, lined up by the atoms' potentials in each slab's middle, and followed to the interface along any field there.", "check_against_measurements": {"summary": "The barriers were compared with published measurements on 249 pairs, whatever face was measured and with a pair's two barriers related by its measured gap, and were 0.45 eV off for electrons and 0.53 for holes (root mean square), with the largest misses on wide gaps. Their differences between two substrates under one metal beat predicting none, though for electrons only narrowly without the gaps of over 5 eV, but those between two metals on one substrate didn't: they were 0.44 eV off against 0.38, though 70% of those measured at 0.2 eV or more had the right sign. The works were compared with those of 62 pairs, mostly from liquid drops on ceramics or glass and then raised by 28% (the median by which the solid metals' calculated surface energies exceed their liquids' measured surface tensions), and were 0.76 J/m² too high on average, most of all on nitrides, SiC and diamond, and their differences were worse than predicting none (1.04 against 0.54 J/m²). The dipole is unchecked. Where two metals' barriers were calculated to differ by 0.65 eV or more, the measured difference was typically a third of that, so a ranking of metals is the calculation's, and may not hold in real contacts. The 25 electron barriers that were calculated at 0.6 eV or less, with 1.5 eV or more for holes, were 0.5 eV too low on average. About a fifth of the library was added after this comparison: most of its magnets, ordered alloys and semimetals, every crystal of over 24 atoms, and those with Pr, Nd or a noble gas. Eleven electron barriers with those metals, seven of them Cr's, were then 0.77 eV off, or 0.43 without Cr on BN, which was 2.2 eV too low. Three more were stopped unfinished.", "properties": {"electron barrier": {"bar": "missed, with an error in a change of substrate of 0.63 eV, against a bar of 0.40 and 1.31 for predicting no change", "least_change_taken_as_resolved": "0.65 eV"}, "hole barrier": {"bar": "missed, with an error in a change of substrate of 0.80 eV, against a bar of 0.40 and 1.71 for predicting no change", "least_change_taken_as_resolved": "0.8 eV"}}, "failed": {"a barrier's change between two metals on one substrate": "an error of 0.44 eV, against a bar of 0.40 and 0.38 for predicting no change", "work of separation": "an error in a change of 1.04 J/m², against a bar of 0.45 and 0.54 for predicting no change"}}, "known_limit": "Against measurements of liquid metals on crystals with a gap, this method's works of separation did worse than predicting no change. They are those of ideal, clean faces, and can be many times the measured ones, above all on diamond, SiC and nitrides. Where a line on other endings gives only their values, their warnings weren't printed. Such an ending may have a field, charge in its bands, next to no gap or rearranged atoms, as about half of those in a test of junctions did. Our DFT code often warns that a k-mesh, which is shifted off Γ, lacks the crystal's symmetry. For 107 bulk crystals with that warning, the HSE06 gaps were within 0.1 eV of VASP's. Its effect on the slabs is untested.", "warnings": ["Nothing tests whether the two crystals would react, or whether this interface could be grown. Other faces, endings or oxygen contents can give very different values."], "caution": "Some of these results are doubtful; see the notes after them.", "substrate": {"formula": "ZnTe", "space_group": "F-43m", "lattice_lengths_A": [6.085, 6.085, 6.085], "face": "(110)", "cells_in_the_ending": 1, "outer_planes_before_relaxing": "ZnTe, ZnTe at 2.2 Å", "hse06_gap_eV": 2.03, "spin_orbit_coupling_included": true, "bare_ionisation_energy_eV": 5.37, "bare_electron_affinity_eV": 3.34}, "film": {"formula": "Ti2N", "space_group": "P4_2/mnm", "lattice_lengths_A": [4.933, 4.933, 3.024], "face": "(110)", "cells_in_the_ending": 1, "outer_planes_before_relaxing": "Ti, Ti at 0.7 Å, Ti₂N₂ at 2.1 Å", "bare_work_function_eV": 3.41}, "fit": "5 cells of Ti₂N(110) on 4 of ZnTe(110), with [1-11] along [1-1-2], in 104.7 Å² and 192 atoms; the film is strained by +3.4% and −4.0% in the plane and +0.5% along its normal", "values": {"electron_barrier_eV": 0.88, "hole_barrier_eV": 1.15, "work_of_separation_J_per_m2": 2.36, "shortest_distance_across_A": 2.59, "interface_dipole_eV": -0.81}, "standard_errors": {}, "definitions": {"electron_barrier_eV": "The substrate's conduction edge less the Fermi level.", "hole_barrier_eV": "The Fermi level less the substrate's valence edge.", "work_of_separation_J_per_m2": "The energy to part the interface into two relaxed slabs, with the film still strained.", "shortest_distance_across_A": "The shortest distance between an atom of the substrate and one of the film.", "interface_dipole_eV": "How far joining raises the film's levels against the substrate's, from where a common vacuum level puts them."}, "search": ["the learned potential PET-MAD, with D3's dispersion, relaxed 30 placings of 3 pairs of endings, and has a work of separation of 2.58 J/m² for this one", "ZnTe ends, before relaxing and in one cell of its face, in ZnTe, ZnTe at 2.2 Å", "Ti₂N ends, before relaxing and in one cell of its face, in Ti, Ti at 0.7 Å, Ti₂N₂ at 2.1 Å"], "other_endings": ["in the same DFT with Ti₂N ending in Ti, Ti₂N₂ at 1.4 Å, Ti at 2.8 Å, which ranks 0.25 J/m² behind: electron barrier 0.82 eV, hole barrier 1.21 eV, dipole −0.50 eV and work of separation 1.99 J/m²"], "bonding": "shortest distance across 2.59 Å (Ti–Zn, the film's atom first); contacts within 1.17 times their covalent radii and 0.7 Å of both atoms' shortest: Ti–Zn 18.1 per nm² at 2.59–3.06 Å, Ti–Te 16.2 per nm² at 2.70–3.25 Å", "structure": {"cell_A": [[4.303, 6.085, 0.0], [-12.909, 6.085, 0.0], [0.0, 0.0, 44.8]], "symbols": "Zn Te Zn Te Zn Te Zn Te Zn Te Zn Te Zn Te Zn Te Zn Te Zn Te Zn Te Zn Te Zn Te Zn Te Zn Te Zn Te Zn Te Zn Te Zn Te Zn Te Zn Te Zn Te Zn Te Zn Te Zn Te Zn Te Zn Te Zn Te Zn Te Zn Te Zn Te Zn Te Zn Te Zn Te Zn Te Zn Te Ti Ti N N Ti Ti Ti Ti N N Ti Ti Ti Ti N N Ti Ti Ti Ti N N Ti Ti Ti Ti N N Ti Ti Ti Ti N N Ti Ti Ti Ti N N Ti Ti Ti Ti N N Ti Ti Ti Ti N N Ti Ti Ti Ti N N Ti Ti Ti Ti N N Ti Ti Ti Ti N N Ti Ti Ti Ti N N Ti Ti Ti Ti N N Ti Ti Ti Ti N N Ti Ti Ti Ti N N Ti Ti Ti Ti N N Ti Ti Ti Ti N N Ti Ti Ti Ti N N Ti Ti Ti Ti N N Ti Ti", "substrate_atoms": 72, "positions_from_the_learned_potential_A": [[-8.61, 5.62, 7.46], [-6.46, 10.49, 6.74], [-6.46, 9.14, 9.0], [-8.61, 7.61, 9.1], [-8.61, 12.16, 11.25], [-6.45, 10.63, 11.2], [-6.45, 9.13, 13.37], [-8.61, 7.61, 13.37], [-8.61, 6.09, 15.52], [-6.45, 10.65, 15.52], [-6.45, 9.13, 17.67], [-8.61, 7.61, 17.67], [-8.53, 6.02, 19.75], [-6.41, 10.67, 19.76], [-6.46, 9.12, 21.83], [-8.53, 7.53, 21.89], [-8.44, 7.23, 24.65], [-6.91, 10.86, 23.82], [-4.31, 5.62, 7.46], [-6.46, 4.4, 6.74], [-6.46, 3.06, 9.0], [-4.31, 7.61, 9.1], [-8.61, 6.07, 11.25], [-6.45, 4.55, 11.2], [-2.15, 9.13, 13.37], [-4.3, 7.61, 13.37], [-4.3, 6.09, 15.52], [-6.45, 4.56, 15.52], [-2.15, 9.13, 17.67], [-4.3, 7.61, 17.67], [-4.32, 6.18, 19.88], [-6.38, 4.54, 19.83], [-2.1, 9.1, 21.93], [-4.29, 7.65, 22.14], [-3.78, 6.57, 24.61], [-6.58, 4.85, 24.02], [-8.61, 11.7, 7.46], [2.15, 4.4, 6.74], [2.15, 3.06, 9.0], [-0.0, 1.53, 9.1], [0.0, 6.07, 11.25], [2.15, 4.55, 11.2], [2.15, 3.04, 13.37], [0.0, 1.52, 13.37], [0.0, 0.0, 15.52], [2.15, 4.56, 15.52], [2.15, 3.04, 17.67], [-0.0, 1.52, 17.67], [-8.58, 12.13, 19.75], [2.14, 4.64, 19.81], [-10.63, 9.02, 21.73], [-0.02, 1.67, 21.76], [-0.83, 1.32, 24.21], [-10.29, 9.56, 24.5], [-0.01, 5.62, 7.46], [-2.15, 4.4, 6.74], [-2.15, 3.06, 9.0], [-0.0, 7.61, 9.1], [-4.3, 6.07, 11.25], [-2.15, 4.55, 11.2], [-2.15, 3.04, 13.37], [-0.0, 7.61, 13.37], [0.0, 6.09, 15.52], [-2.15, 4.56, 15.52], [-2.15, 3.04, 17.67], [-0.0, 7.61, 17.67], [-0.07, 6.12, 19.87], [-2.23, 4.61, 19.8], [-2.35, 2.94, 21.77], [-0.09, 7.37, 22.25], [1.29, 6.01, 24.5], [-2.37, 4.11, 24.18], [-6.42, 4.87, 37.85], [-5.71, 8.82, 37.85], [-6.07, 6.84, 38.06], [-3.92, 9.89, 37.86], [-3.05, 8.67, 36.58], [-6.07, 6.85, 35.9], [-5.14, 9.13, 34.47], [-7.0, 4.56, 34.47], [-3.05, 8.67, 34.5], [-6.93, 8.06, 34.47], [-6.06, 6.85, 33.07], [-3.05, 8.68, 32.42], [-6.42, 4.87, 31.0], [-5.71, 8.83, 31.0], [-6.06, 6.85, 31.0], [-3.91, 9.89, 30.99], [-3.08, 8.65, 29.62], [-6.07, 6.85, 28.91], [-5.13, 9.11, 27.61], [-7.02, 4.56, 27.67], [-3.06, 8.65, 27.6], [-6.94, 8.08, 27.46], [-6.11, 6.84, 26.1], [-2.86, 8.82, 25.59], [-8.14, 7.31, 37.85], [-7.43, 11.25, 37.85], [-7.79, 9.28, 38.06], [-9.94, 6.24, 37.86], [-9.08, 5.02, 36.58], [-7.79, 9.28, 35.9], [-11.16, 5.48, 34.47], [-8.72, 6.99, 34.47], [-9.08, 5.02, 34.5], [-8.65, 10.5, 34.47], [-7.79, 9.28, 33.07], [-9.08, 5.02, 32.42], [-8.14, 7.3, 31.0], [-7.43, 11.26, 31.0], [-7.79, 9.28, 31.0], [-9.94, 6.24, 30.99], [-9.05, 5.04, 29.62], [-7.85, 9.22, 28.92], [-11.16, 5.45, 27.71], [-8.74, 6.98, 27.4], [-9.09, 5.01, 27.6], [-8.66, 10.48, 27.51], [-7.63, 9.43, 26.1], [-9.14, 4.8, 25.58], [-9.87, 9.74, 37.85], [-0.55, 1.51, 37.85], [3.4, 5.63, 38.06], [1.25, 2.58, 37.86], [-10.8, 7.46, 36.58], [3.4, 5.63, 35.9], [0.03, 1.83, 34.47], [-10.44, 9.43, 34.47], [-10.8, 7.46, 34.5], [2.54, 6.85, 34.47], [3.4, 5.63, 33.07], [-10.8, 7.46, 32.42], [-9.86, 9.74, 31.0], [-0.55, 1.53, 31.0], [3.4, 5.63, 31.0], [1.25, 2.59, 30.99], [-10.76, 7.49, 29.58], [3.35, 5.6, 28.93], [0.02, 1.82, 27.61], [-10.47, 9.41, 27.45], [-10.82, 7.43, 27.5], [2.53, 6.84, 27.48], [3.47, 5.66, 26.13], [-11.14, 7.03, 25.51], [1.32, 6.09, 37.85], [-2.27, 3.95, 37.85], [-2.62, 1.98, 38.06], [-0.48, 5.02, 37.86], [0.39, 3.8, 36.58], [-2.62, 1.98, 35.9], [-1.69, 4.26, 34.47], [0.75, 5.78, 34.47], [0.39, 3.8, 34.5], [-3.48, 3.19, 34.47], [-2.62, 1.98, 33.07], [0.39, 3.81, 32.42], [1.33, 6.09, 31.0], [-2.27, 3.96, 31.0], [-2.62, 1.98, 31.0], [-0.47, 5.02, 30.99], [0.41, 3.82, 29.57], [-2.64, 1.97, 28.93], [-1.71, 4.28, 27.58], [0.72, 5.78, 27.49], [0.37, 3.8, 27.51], [-3.5, 3.21, 27.48], [-2.61, 2.01, 26.14], [0.07, 3.71, 25.51], [-4.7, 2.44, 37.85], [-3.99, 6.38, 37.85], [-4.34, 4.41, 38.06], [-2.2, 7.45, 37.86], [-1.33, 6.24, 36.58], [-4.34, 4.41, 35.9], [-3.42, 6.7, 34.47], [-0.97, 8.21, 34.47], [-1.33, 6.24, 34.5], [-5.21, 5.63, 34.47], [-4.34, 4.41, 33.07], [-1.33, 6.24, 32.42], [-4.7, 2.44, 31.0], [-3.99, 6.39, 31.0], [-4.34, 4.41, 31.0], [-2.19, 7.46, 30.99], [-1.34, 6.23, 29.57], [-4.33, 4.45, 28.92], [-3.43, 6.69, 27.43], [-0.98, 8.22, 27.62], [-1.35, 6.25, 27.49], [-5.25, 5.61, 27.45], [-4.53, 4.31, 26.09], [-1.17, 6.44, 25.44]], "relaxed_positions_A": [[-8.61, 5.62, 7.46], [-6.46, 10.49, 6.74], [-6.46, 9.14, 9.0], [-8.61, 7.61, 9.1], [-8.61, 12.16, 11.25], [-6.45, 10.63, 11.2], [-6.45, 9.13, 13.37], [-8.61, 7.61, 13.37], [-8.61, 6.09, 15.52], [-6.45, 10.65, 15.52], [-6.45, 9.13, 17.67], [-8.61, 7.61, 17.67], [-8.55, 6.03, 19.78], [-6.43, 10.67, 19.78], [-6.55, 9.18, 21.92], [-8.56, 7.5, 21.95], [-8.35, 7.18, 24.68], [-7.08, 10.98, 23.9], [-4.31, 5.62, 7.46], [-6.46, 4.4, 6.74], [-6.46, 3.06, 9.0], [-4.31, 7.61, 9.1], [-8.61, 6.07, 11.25], [-6.45, 4.55, 11.2], [-2.15, 9.13, 13.37], [-4.3, 7.61, 13.37], [-4.3, 6.09, 15.52], [-6.45, 4.56, 15.52], [-2.15, 9.13, 17.67], [-4.3, 7.61, 17.67], [-4.36, 6.24, 19.94], [-6.4, 4.55, 19.82], [-2.11, 9.09, 21.95], [-4.35, 7.71, 22.21], [-3.72, 6.53, 24.63], [-6.56, 4.82, 24.05], [-8.61, 11.7, 7.46], [2.15, 4.4, 6.74], [2.15, 3.06, 9.0], [-0.0, 1.53, 9.1], [0.0, 6.07, 11.25], [2.15, 4.55, 11.2], [2.15, 3.04, 13.37], [0.0, 1.52, 13.37], [0.0, 0.0, 15.52], [2.15, 4.56, 15.52], [2.15, 3.04, 17.67], [0.0, 1.52, 17.67], [-8.6, 12.13, 19.78], [2.12, 4.62, 19.81], [-10.69, 8.93, 21.69], [-0.12, 1.69, 21.73], [-0.82, 1.25, 24.2], [-10.37, 9.58, 24.49], [-0.01, 5.62, 7.46], [-2.15, 4.4, 6.74], [-2.15, 3.06, 9.0], [-0.0, 7.61, 9.1], [-4.3, 6.07, 11.25], [-2.15, 4.55, 11.2], [-2.15, 3.04, 13.37], [0.0, 7.61, 13.37], [0.0, 6.09, 15.52], [-2.15, 4.56, 15.52], [-2.15, 3.04, 17.67], [0.0, 7.61, 17.67], [-0.08, 6.12, 19.89], [-2.27, 4.65, 19.75], [-2.46, 2.96, 21.69], [-0.12, 7.37, 22.2], [1.24, 5.93, 24.62], [-2.37, 4.05, 24.1], [-6.39, 4.84, 37.9], [-5.67, 8.78, 37.9], [-6.03, 6.81, 38.12], [-3.88, 9.85, 37.92], [-3.02, 8.64, 36.64], [-6.03, 6.81, 35.95], [-5.1, 9.1, 34.52], [-6.96, 4.53, 34.53], [-3.02, 8.64, 34.55], [-6.89, 8.03, 34.52], [-6.03, 6.81, 33.13], [-3.01, 8.64, 32.48], [-6.38, 4.84, 31.05], [-5.67, 8.79, 31.05], [-6.03, 6.81, 31.05], [-3.88, 9.86, 31.05], [-3.03, 8.63, 29.65], [-6.03, 6.81, 28.97], [-5.08, 9.08, 27.64], [-6.97, 4.51, 27.66], [-3.01, 8.62, 27.61], [-6.89, 8.04, 27.52], [-6.06, 6.83, 26.13], [-2.83, 8.79, 25.62], [-8.11, 7.27, 37.9], [-7.39, 11.22, 37.9], [-7.75, 9.24, 38.12], [-9.91, 6.2, 37.92], [-9.04, 4.99, 36.64], [-7.75, 9.25, 35.95], [-11.12, 5.45, 34.52], [-8.68, 6.96, 34.53], [-9.04, 4.99, 34.55], [-8.61, 10.46, 34.52], [-7.75, 9.25, 33.13], [-9.04, 4.99, 32.48], [-8.1, 7.27, 31.05], [-7.4, 11.23, 31.05], [-7.75, 9.25, 31.05], [-9.9, 6.21, 31.05], [-9.02, 5.0, 29.65], [-7.81, 9.2, 28.97], [-11.12, 5.43, 27.76], [-8.69, 6.94, 27.49], [-9.05, 4.97, 27.63], [-8.61, 10.44, 27.53], [-7.58, 9.35, 26.14], [-9.19, 4.79, 25.64], [-9.83, 9.71, 37.9], [-0.51, 1.48, 37.9], [3.44, 5.59, 38.12], [1.28, 2.55, 37.92], [-10.76, 7.42, 36.64], [3.44, 5.6, 35.95], [0.06, 1.8, 34.52], [-10.4, 9.39, 34.53], [-10.76, 7.42, 34.55], [2.58, 6.81, 34.52], [3.44, 5.6, 33.13], [-10.76, 7.42, 32.48], [-9.83, 9.7, 31.05], [-0.51, 1.49, 31.05], [3.44, 5.6, 31.05], [1.29, 2.56, 31.05], [-10.71, 7.46, 29.62], [3.39, 5.56, 28.97], [0.05, 1.78, 27.65], [-10.44, 9.39, 27.5], [-10.78, 7.41, 27.56], [2.58, 6.8, 27.5], [3.59, 5.62, 26.14], [-11.02, 7.09, 25.6], [1.36, 6.06, 37.9], [-2.23, 3.91, 37.9], [-2.59, 1.94, 38.12], [-0.44, 4.98, 37.92], [0.42, 3.77, 36.64], [-2.59, 1.94, 35.95], [-1.66, 4.23, 34.52], [0.79, 5.74, 34.53], [0.43, 3.77, 34.55], [-3.45, 3.16, 34.52], [-2.59, 1.95, 33.13], [0.43, 3.77, 32.48], [1.36, 6.05, 31.05], [-2.23, 3.93, 31.05], [-2.59, 1.95, 31.05], [-0.44, 4.99, 31.05], [0.45, 3.79, 29.63], [-2.61, 1.93, 28.98], [-1.66, 4.24, 27.67], [0.77, 5.76, 27.55], [0.41, 3.77, 27.56], [-3.45, 3.18, 27.52], [-2.53, 2.0, 26.16], [0.01, 3.65, 25.59], [-4.67, 2.41, 37.9], [-3.95, 6.35, 37.9], [-4.31, 4.38, 38.12], [-2.16, 7.42, 37.92], [-1.3, 6.2, 36.64], [-4.31, 4.38, 35.95], [-3.38, 6.66, 34.52], [-0.93, 8.18, 34.53], [-1.3, 6.2, 34.55], [-5.17, 5.59, 34.52], [-4.31, 4.38, 33.13], [-1.29, 6.21, 32.48], [-4.66, 2.4, 31.05], [-3.95, 6.36, 31.05], [-4.31, 4.38, 31.05], [-2.16, 7.42, 31.05], [-1.29, 6.21, 29.63], [-4.3, 4.4, 28.97], [-3.38, 6.65, 27.5], [-0.93, 8.18, 27.63], [-1.3, 6.22, 27.57], [-5.2, 5.58, 27.49], [-4.42, 4.3, 26.12], [-1.23, 6.22, 25.54]], "largest_force_eV_per_A": 0.044}, "notes_on_the_results": {"warnings": ["The interface has rearranged, moving an atom of Zn in ZnTe by 1.5 Å. The work includes that, and another search could end elsewhere."]}, "run_times": ["structure search with the learned potential PET-MAD and D3 (192 atoms): 353 s on 16 vCPUs (AMD EPYC).", "r²SCAN+rVV10 potentials and edges of a bulk crystal in our DFT code (2 atoms): 4 s on 16 vCPUs (AMD EPYC).", "HSE06 band edges of a bulk crystal in our DFT code (2 atoms): 26 s on 16 vCPUs (Intel Xeon).", "r²SCAN+rVV10 relaxation of a slab in our DFT code, 5 runs (72 to 192 atoms): 63 to 841 s each on 16 vCPUs (AMD EPYC, Intel Xeon).", "r²SCAN+rVV10 single point of a slab in our DFT code, 5 runs (72 to 192 atoms): 27 to 455 s each on 16 vCPUs (AMD EPYC, Intel Xeon)."]}